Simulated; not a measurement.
{"material": "I-42d CuInS₂(101) on I-42d SiO₂(110)", "family": "junctions of semiconductors and insulators", "design": {"substrate": "SiO2 I-42d", "film": "CuInS2", "fit": 1}, "method": "One abrupt interface between two stoichiometric slabs in vacuum, at 0 K, with the film strained to the substrate. Indices are on the axes of each space group's standard setting. Each crystal was relaxed beforehand in r²SCAN+rVV10 in VASP. The learned potential PET-MAD ranked its faces and endings, and with D3 chose the arrangement, and but for magnetic metals and some other magnets set the film's thinning and inner displacements and each slab's far face, which DFT holds as they are. r²SCAN+rVV10 in our DFT code (PAW, 480 eV, dipole correction) relaxed up to 6 Å on each side of the interface, and the same atoms of each slab alone, for up to three pairs of endings. The values are those of the pair with the highest work of separation less the cost of its two cuts, which is the potential's less what the bare slabs gain in DFT. That pair's bare substrate is then looked up in a table, made once beforehand, of the slabs that this library's calculations relaxed for the same cut of that face. The lowest in the same cell and on the same k-mesh is taken, unless one on another mesh, or in a smaller cell that tiles this one, is clearly lower. Any with more paired anions is passed over. The table's slab is run as it stands, in this cell and on this k-mesh, and here it's 0.98 J/m² lower than the search's own. So the work of separation, the substrate's bare levels and the dipole are that slab's. The bare film is the search's own, and may not be its lowest. The film is then joined to that slab again, as it is wherever under 0.5 J/m² of work is left. On that build the new cell ends 0.12 J/m² above the first, so the first is reported, with none of its values from that build. The field that carries the joined cell's band edges to the interface is still fitted with the search's own slab. Band edges are those of the unstrained bulk crystals in HSE06, plus any spin–orbit shift, lined up by the atoms' potentials in each slab's middle, and followed to the interface along any field there. The spin–orbit shifts of CuInS₂ are from r²SCAN in VASP.", "check_against_measurements": {"summary": "The valence offsets were compared with published measurements on 103 pairs, whatever face was measured, and the conduction offsets on 40, many of them derived from measured gaps. They were 0.91 and 0.93 eV off (root mean square). Half of the valence offsets were within 0.38 eV, but 19 missed by over 1 eV, and the worst by 3.9 eV. Sorted afterwards, those with a face that is said to be made neutral by a partly filled plane, or with a warning of a field, did no better than predicting no change, and those with a gap of over 6 eV were about 1.2 eV off. The work and the dipole are unchecked. About a fifth of the library was added after this comparison: most of its magnets, ordered alloys and semimetals, every crystal of over 24 atoms, and those with Pr, Nd or a noble gas.", "properties": {"valence offset": {"bar": "missed, with a mean error in a change of 0.92 eV, against a bar of 0.35 and 1.76 for predicting no change", "least_change_taken_as_resolved": "0.95 eV"}, "conduction offset": {"bar": "missed, with a mean error in a change of 0.70 eV, against a bar of 0.35 and 1.42 for predicting no change", "least_change_taken_as_resolved": "0.95 eV"}}}, "known_limit": "Our DFT code often warns that a k-mesh, which is shifted off Γ, lacks the crystal's symmetry. For 107 bulk crystals with that warning, the HSE06 gaps were within 0.1 eV of VASP's. Its effect on the slabs is untested.", "warnings": ["Nothing tests how far the two crystals would react in time, or whether this interface could be grown. Other faces, endings or oxygen contents can give very different values."], "caution": "Some of these results are doubtful; see the notes after them.", "substrate": {"formula": "SiO2", "space_group": "I-42d", "lattice_lengths_A": [4.886, 4.886, 7.298], "face": "(110)", "cells_in_the_ending": 1, "outer_planes_before_relaxing": "O, Si at 0.5 Å, O at 1.0 Å, O at 1.7 Å", "on_the_relaxed_bare_face": "each element's outermost atom lies at a depth of 0.0 Å for O and 1.2 Å for Si", "hse06_gap_eV": 7.83, "r2scan_rvv10_gap_without_spin_orbit_coupling_eV": 6.53, "spin_orbit_coupling_included": false, "bare_ionisation_energy_eV": 9.66, "bare_electron_affinity_eV": 1.83}, "film": {"formula": "CuInS2", "space_group": "I-42d", "lattice_lengths_A": [5.497, 5.497, 11.102], "face": "(101)", "cells_in_the_ending": 1, "outer_planes_before_relaxing": "S, In at 0.8 Å, S at 1.4 Å, In at 2.0 Å", "on_the_relaxed_bare_face": "each element's outermost atom lies at a depth of 0.0 Å for S, 1.3 Å for In and 3.2 Å for Cu", "note": "The lattice lengths are the unstrained crystal's, and the bare levels the strained film's.", "hse06_gap_eV": 1.19, "r2scan_rvv10_gap_without_spin_orbit_coupling_eV": 0.36, "spin_orbit_coupling_included": true, "bare_ionisation_energy_eV": 5.96, "bare_electron_affinity_eV": 4.77}, "fit": "3 cells of CuInS₂(101) on 4 of SiO₂(110), with [11-1] along [1-10], in 100.8 Å² and 252 atoms; the film is strained by +2.0% and −3.2% in the plane and +1.0% along its normal", "values": {"valence_offset_eV": 3.4, "conduction_offset_eV": -3.24, "work_of_separation_J_per_m2": 0.27, "shortest_distance_across_A": 1.99, "interface_dipole_eV": -0.3, "alignment": "straddling (type I), with the lower conduction edge in CuInS₂ and the higher valence edge in CuInS₂"}, "standard_errors": {}, "definitions": {"valence_offset_eV": "The film's valence edge less the substrate's.", "conduction_offset_eV": "The film's conduction edge less the substrate's.", "work_of_separation_J_per_m2": "The energy to part the interface into two relaxed slabs, with the film still strained.", "shortest_distance_across_A": "The shortest distance between an atom of the substrate and one of the film.", "interface_dipole_eV": "How far joining raises the film's levels against the substrate's, from where a common vacuum level puts them."}, "search": ["the learned potential PET-MAD, with D3's dispersion, relaxed 64 placings of 2 pairs of endings, and has a work of separation of 1.23 J/m² for this one, against its own bare slabs", "SiO₂ ends, before relaxing and in one cell of its face, in O, Si at 0.5 Å, O at 1.0 Å, O at 1.7 Å", "CuInS₂ ends, before relaxing and in one cell of its face, in S, In at 0.8 Å, S at 1.4 Å, In at 2.0 Å"], "other_endings": ["with CuInS₂ ending in Cu, S at 0.6 Å, Cu at 1.2 Å, S at 1.7 Å, the search's own cells rank 0.10 J/m² behind in the same DFT, and that pair was taken no further"], "bonding": "shortest distance across 1.99 Å (In–O, the film's atom first); contacts within 1.17 times their covalent radii and 0.7 Å of both atoms' shortest: In–O 3.0 per nm² at 1.99–2.07 Å, S–Si 3.0 per nm² at 2.17–2.28 Å", "structure": {"cell_A": [[4.75, 5.017, 0.0], [-10.599, 10.035, 0.0], [0.0, 0.0, 57.6]], "symbols": "O Si O O Si O O Si O O Si O O Si O O Si O O Si O O Si O O Si O O Si O O Si O O Si O O Si O O Si O O Si O O Si O O Si O O Si O O Si O O Si O O Si O O Si O O Si O O Si O O Si O O Si O O Si O O Si O O Si O O Si O O Si O O Si O O Si O O Si O O Si O O Si O O Si O O Si O O Si O O Si O O Si O O Si O O Si O O Si O Cu S Cu S In S In S Cu S Cu S In S In S Cu S Cu S In S In S Cu S Cu S In S In S Cu S Cu S In S In S Cu S Cu S In S In S Cu S Cu S In S In S Cu S Cu S In S In S Cu S Cu S In S In S Cu S Cu S In S In S Cu S Cu S In S In S Cu S Cu S In S In S Cu S Cu S In S In S Cu S Cu S In S In S Cu S Cu S In S In S", "substrate_atoms": 132, "positions_from_the_learned_potential_A": [[-4.57, 7.1, 6.98], [-3.39, 7.49, 7.84], [-2.8, 8.96, 8.12], [-2.57, 6.5, 8.8], [-2.77, 4.99, 9.33], [-4.55, 9.76, 9.86], [-2.04, 9.75, 10.55], [-5.29, 5.02, 11.08], [-5.11, 6.55, 11.57], [-5.25, 9.05, 12.32], [-5.44, 7.53, 12.81], [-1.92, 7.26, 13.3], [-4.44, 7.26, 14.05], [-2.92, 7.53, 14.54], [-2.74, 9.05, 15.03], [-2.6, 6.54, 15.77], [-2.79, 5.02, 16.26], [-4.57, 9.76, 16.75], [-2.06, 9.76, 17.5], [-5.3, 5.02, 17.99], [-5.11, 6.54, 18.48], [-5.25, 9.05, 19.23], [-5.44, 7.53, 19.72], [-1.93, 7.34, 20.24], [-4.43, 7.34, 20.99], [-2.91, 7.59, 21.5], [-2.68, 9.07, 22.14], [-2.52, 6.53, 22.67], [-2.73, 5.06, 23.29], [-4.47, 9.93, 23.85], [-1.94, 10.22, 24.52], [-5.28, 5.94, 24.74], [-5.26, 7.49, 24.3], [-4.85, 12.11, 6.98], [-3.67, 12.51, 7.84], [-7.83, 8.96, 8.12], [-2.84, 11.52, 8.8], [-3.05, 10.01, 9.33], [-9.57, 9.76, 9.86], [-7.06, 9.75, 10.55], [-5.56, 10.03, 11.08], [-5.39, 11.56, 11.57], [-5.52, 14.07, 12.32], [-5.71, 12.54, 12.81], [-6.95, 7.26, 13.3], [-4.71, 12.27, 14.05], [-7.95, 7.53, 14.54], [-7.76, 9.05, 15.03], [-2.87, 11.56, 15.77], [-3.06, 10.03, 16.26], [-9.6, 9.76, 16.75], [-7.09, 9.76, 17.5], [-5.57, 10.03, 17.99], [-5.39, 11.56, 18.48], [-5.52, 14.07, 19.23], [-5.71, 12.54, 19.72], [-6.95, 7.19, 20.16], [-4.75, 12.17, 20.94], [-3.24, 12.54, 21.34], [-7.92, 9.12, 21.62], [-2.88, 11.66, 22.64], [-3.0, 10.18, 23.27], [-9.57, 9.68, 23.59], [-7.03, 9.45, 24.01], [-5.6, 9.07, 24.61], [-5.72, 9.41, 26.15], [0.73, 2.08, 6.98], [1.91, 2.48, 7.84], [2.5, 3.94, 8.12], [-7.87, 11.52, 8.8], [-8.07, 10.01, 9.33], [0.75, 4.74, 9.86], [3.26, 4.74, 10.55], [-10.59, 10.03, 11.08], [0.19, 1.53, 11.57], [0.05, 4.03, 12.32], [-0.14, 2.51, 12.81], [-7.22, 12.27, 13.3], [0.86, 2.24, 14.05], [2.38, 2.51, 14.54], [2.56, 4.03, 15.03], [-7.9, 11.56, 15.77], [-8.09, 10.03, 16.26], [0.73, 4.75, 16.75], [3.24, 4.75, 17.5], [-10.6, 10.03, 17.99], [0.19, 1.53, 18.48], [0.05, 4.03, 19.23], [-0.14, 2.51, 19.72], [-7.24, 12.29, 20.19], [0.85, 2.19, 20.95], [-8.24, 12.52, 21.42], [2.48, 4.02, 21.91], [-7.9, 11.54, 22.66], [-8.1, 9.97, 22.97], [0.82, 4.83, 23.82], [3.33, 4.48, 24.36], [-5.77, 14.81, 24.87], [0.12, 1.07, 25.77], [0.45, 7.1, 6.98], [1.63, 7.49, 7.84], [-2.53, 3.94, 8.12], [2.46, 6.5, 8.8], [2.25, 4.99, 9.33], [-4.27, 4.74, 9.86], [-1.76, 4.74, 10.55], [-0.26, 5.02, 11.08], [-0.09, 6.55, 11.57], [-0.22, 9.05, 12.32], [-0.41, 7.53, 12.81], [-1.65, 2.24, 13.3], [0.59, 7.26, 14.05], [-2.65, 2.51, 14.54], [-2.46, 4.03, 15.03], [2.43, 6.54, 15.77], [2.24, 5.02, 16.26], [-4.3, 4.75, 16.75], [-1.79, 4.75, 17.5], [-0.27, 5.02, 17.99], [-0.09, 6.54, 18.48], [-0.22, 9.05, 19.23], [-0.41, 7.53, 19.72], [-1.65, 2.31, 20.25], [0.59, 7.22, 20.96], [2.09, 7.5, 21.5], [-2.61, 3.98, 22.12], [2.51, 6.49, 22.7], [2.3, 4.97, 23.19], [-4.19, 5.04, 24.0], [-1.66, 4.76, 24.47], [-0.22, 5.31, 24.93], [-0.25, 6.84, 25.39], [-1.88, 9.32, 49.98], [-6.07, 9.19, 50.62], [-2.53, 6.71, 49.33], [-2.46, 4.35, 49.15], [-4.78, 9.54, 48.56], [-3.96, 7.32, 47.74], [-6.02, 6.03, 47.19], [-5.76, 10.46, 46.43], [-2.53, 7.58, 45.96], [-2.1, 5.42, 45.3], [-4.24, 10.76, 44.73], [-3.6, 8.62, 44.21], [-5.54, 7.25, 43.48], [-4.79, 4.99, 42.83], [-2.12, 8.78, 42.23], [-1.52, 6.5, 41.45], [-3.42, 5.27, 41.0], [-3.33, 9.81, 40.33], [-5.11, 8.46, 39.76], [-4.47, 6.31, 39.24], [-1.66, 9.96, 38.5], [-6.02, 9.37, 37.85], [-2.99, 6.47, 37.25], [-2.39, 4.19, 36.47], [-4.65, 9.66, 36.02], [-4.2, 7.5, 35.35], [-5.97, 6.15, 34.78], [-5.7, 10.7, 34.26], [-2.52, 7.65, 33.52], [-1.77, 5.39, 32.88], [-4.22, 10.86, 32.28], [-3.67, 8.56, 31.53], [-5.54, 7.3, 31.02], [-5.02, 5.17, 30.37], [-2.13, 8.95, 29.88], [-6.78, 8.32, 29.39], [-3.27, 5.09, 28.57], [-2.97, 9.72, 27.93], [-5.0, 8.42, 27.72], [-4.88, 6.05, 26.88], [-1.51, 2.63, 49.98], [-0.95, 7.52, 50.62], [2.58, 5.03, 49.33], [-7.94, 12.72, 49.15], [0.33, 7.87, 48.56], [1.16, 5.65, 47.74], [-0.9, 4.36, 47.19], [-0.64, 8.79, 46.43], [2.59, 5.91, 45.96], [3.01, 3.75, 45.3], [-3.88, 4.07, 44.73], [1.51, 6.95, 44.21], [-0.43, 5.57, 43.48], [0.32, 3.31, 42.83], [-1.76, 2.09, 42.23], [3.59, 4.83, 41.45], [1.7, 3.6, 41.0], [-2.97, 3.12, 40.33], [0.01, 6.78, 39.76], [0.65, 4.64, 39.24], [-1.29, 3.27, 38.5], [-0.9, 7.7, 37.85], [2.13, 4.8, 37.25], [-7.87, 12.56, 36.47], [0.47, 7.98, 36.02], [0.92, 5.83, 35.35], [-0.85, 4.48, 34.78], [-0.58, 9.03, 34.26], [2.6, 5.98, 33.52], [3.35, 3.72, 32.88], [-3.85, 4.17, 32.28], [1.47, 6.91, 31.52], [-0.44, 5.69, 30.99], [0.13, 3.55, 30.35], [-1.74, 2.32, 29.85], [-1.58, 6.76, 29.3], [1.93, 3.62, 28.53], [-2.6, 2.9, 27.83], [0.04, 6.81, 27.43], [0.17, 4.35, 26.89], [-6.99, 10.99, 49.98], [-0.58, 0.83, 50.62], [-7.65, 8.38, 49.33], [-2.83, 11.04, 49.15], [0.7, 1.18, 48.56], [-9.07, 8.99, 47.74], [-6.39, 12.72, 47.19], [-0.28, 2.1, 46.43], [-7.65, 9.25, 45.96], [-7.22, 7.09, 45.3], [1.24, 2.4, 44.73], [-8.72, 10.29, 44.21], [-5.91, 13.94, 43.48], [-5.16, 11.67, 42.83], [-7.24, 10.45, 42.23], [-6.64, 8.17, 41.45], [-3.78, 11.96, 41.0], [-8.45, 11.48, 40.33], [-10.22, 10.13, 39.76], [-4.83, 13.0, 39.24], [-6.77, 11.63, 38.5], [-0.54, 1.01, 37.85], [-8.1, 8.14, 37.25], [-2.75, 10.88, 36.47], [0.84, 1.29, 36.02], [-9.31, 9.17, 35.35], [-6.34, 12.84, 34.78], [-0.21, 2.34, 34.26], [-7.64, 9.33, 33.52], [-6.88, 7.06, 32.88], [1.27, 2.49, 32.28], [-8.77, 10.24, 31.54], [-5.86, 13.97, 31.05], [-5.39, 11.87, 30.33], [-7.2, 10.53, 29.91], [3.66, 5.14, 29.43], [-3.85, 11.98, 28.29], [-7.87, 11.45, 27.95], [-10.02, 10.41, 27.66], [-5.28, 13.22, 26.47]], "relaxed_positions_A": [[-4.57, 7.1, 6.98], [-3.39, 7.49, 7.84], [-2.8, 8.96, 8.12], [-2.57, 6.5, 8.8], [-2.77, 4.99, 9.33], [-4.55, 9.76, 9.86], [-2.04, 9.75, 10.55], [-5.29, 5.02, 11.08], [-5.11, 6.55, 11.57], [-5.25, 9.05, 12.32], [-5.44, 7.53, 12.81], [-1.92, 7.26, 13.3], [-4.44, 7.26, 14.05], [-2.92, 7.53, 14.54], [-2.74, 9.05, 15.03], [-2.6, 6.54, 15.77], [-2.79, 5.02, 16.26], [-4.57, 9.76, 16.75], [-2.06, 9.76, 17.5], [-5.3, 5.02, 17.99], [-5.11, 6.54, 18.48], [-5.25, 9.05, 19.23], [-5.44, 7.53, 19.72], [-1.93, 7.35, 20.23], [-4.43, 7.34, 20.98], [-2.9, 7.59, 21.5], [-2.68, 9.07, 22.12], [-2.5, 6.54, 22.65], [-2.73, 5.07, 23.27], [-4.48, 9.93, 23.84], [-1.94, 10.21, 24.5], [-5.28, 5.94, 24.73], [-5.28, 7.49, 24.29], [-4.85, 12.11, 6.98], [-3.67, 12.51, 7.84], [-7.83, 8.96, 8.12], [-2.84, 11.52, 8.8], [-3.05, 10.01, 9.33], [-9.57, 9.76, 9.86], [-7.06, 9.75, 10.55], [-5.56, 10.03, 11.08], [-5.39, 11.56, 11.57], [-5.52, 14.07, 12.32], [-5.71, 12.54, 12.81], [-6.95, 7.26, 13.3], [-4.71, 12.27, 14.05], [-7.95, 7.53, 14.54], [-7.76, 9.05, 15.03], [-2.87, 11.56, 15.77], [-3.06, 10.03, 16.26], [-9.6, 9.76, 16.75], [-7.09, 9.76, 17.5], [-5.57, 10.03, 17.99], [-5.39, 11.56, 18.48], [-5.52, 14.07, 19.23], [-5.71, 12.54, 19.72], [-6.95, 7.2, 20.16], [-4.74, 12.18, 20.94], [-3.23, 12.55, 21.35], [-7.91, 9.12, 21.62], [-2.89, 11.66, 22.64], [-3.01, 10.18, 23.27], [-9.58, 9.7, 23.57], [-7.04, 9.46, 24.03], [-5.6, 9.07, 24.62], [-5.69, 9.39, 26.16], [0.73, 2.08, 6.98], [1.91, 2.48, 7.84], [2.5, 3.94, 8.12], [-7.87, 11.52, 8.8], [-8.07, 10.01, 9.33], [0.75, 4.74, 9.86], [3.26, 4.74, 10.55], [-10.59, 10.03, 11.08], [0.19, 1.53, 11.57], [0.05, 4.03, 12.32], [-0.14, 2.51, 12.81], [-7.22, 12.27, 13.3], [0.86, 2.24, 14.05], [2.38, 2.51, 14.54], [2.56, 4.03, 15.03], [-7.9, 11.56, 15.77], [-8.09, 10.03, 16.26], [0.73, 4.75, 16.75], [3.24, 4.75, 17.5], [-10.6, 10.03, 17.99], [0.19, 1.53, 18.48], [0.05, 4.03, 19.23], [-0.14, 2.51, 19.72], [-7.24, 12.29, 20.18], [0.85, 2.19, 20.94], [-8.24, 12.53, 21.42], [2.47, 4.02, 21.9], [-7.9, 11.54, 22.65], [-8.1, 9.98, 22.98], [0.8, 4.84, 23.78], [3.32, 4.48, 24.34], [-5.78, 14.79, 24.87], [0.12, 1.05, 25.76], [0.45, 7.1, 6.98], [1.63, 7.49, 7.84], [-2.53, 3.94, 8.12], [2.46, 6.5, 8.8], [2.25, 4.99, 9.33], [-4.27, 4.74, 9.86], [-1.76, 4.74, 10.55], [-0.26, 5.02, 11.08], [-0.09, 6.55, 11.57], [-0.22, 9.05, 12.32], [-0.41, 7.53, 12.81], [-1.65, 2.24, 13.3], [0.59, 7.26, 14.05], [-2.65, 2.51, 14.54], [-2.46, 4.03, 15.03], [2.43, 6.54, 15.77], [2.24, 5.02, 16.26], [-4.3, 4.75, 16.75], [-1.79, 4.75, 17.5], [-0.27, 5.02, 17.99], [-0.09, 6.54, 18.48], [-0.22, 9.05, 19.23], [-0.41, 7.53, 19.72], [-1.65, 2.31, 20.24], [0.59, 7.21, 20.95], [2.09, 7.5, 21.5], [-2.61, 3.99, 22.09], [2.52, 6.49, 22.69], [2.3, 4.97, 23.19], [-4.2, 5.05, 23.95], [-1.67, 4.76, 24.45], [-0.23, 5.3, 24.93], [-0.26, 6.83, 25.38], [-1.86, 9.32, 49.99], [-6.05, 9.2, 50.63], [-2.52, 6.71, 49.35], [-2.44, 4.36, 49.16], [-4.76, 9.54, 48.58], [-3.94, 7.33, 47.76], [-6.0, 6.04, 47.21], [-5.74, 10.46, 46.45], [-2.51, 7.58, 45.97], [-2.09, 5.43, 45.32], [-4.23, 10.77, 44.75], [-3.59, 8.62, 44.23], [-5.53, 7.25, 43.49], [-4.77, 4.99, 42.84], [-2.11, 8.78, 42.24], [-1.51, 6.5, 41.46], [-3.4, 5.28, 41.01], [-3.32, 9.81, 40.34], [-5.09, 8.46, 39.77], [-4.45, 6.32, 39.25], [-1.64, 9.96, 38.52], [-6.0, 9.37, 37.87], [-2.97, 6.48, 37.27], [-2.37, 4.2, 36.49], [-4.63, 9.66, 36.04], [-4.18, 7.51, 35.37], [-5.95, 6.16, 34.8], [-5.68, 10.7, 34.28], [-2.5, 7.66, 33.54], [-1.75, 5.4, 32.89], [-4.2, 10.86, 32.29], [-3.65, 8.56, 31.53], [-5.52, 7.31, 31.05], [-5.01, 5.17, 30.37], [-2.09, 8.92, 29.9], [-6.75, 8.31, 29.4], [-3.25, 5.05, 28.59], [-2.94, 9.68, 27.94], [-4.98, 8.39, 27.73], [-4.86, 6.02, 26.86], [-1.49, 2.63, 49.99], [-0.93, 7.53, 50.63], [2.6, 5.04, 49.35], [-7.93, 12.72, 49.16], [0.35, 7.87, 48.58], [1.18, 5.65, 47.76], [-0.89, 4.36, 47.21], [-0.63, 8.79, 46.45], [2.6, 5.91, 45.97], [3.03, 3.75, 45.32], [-3.86, 4.08, 44.75], [1.53, 6.95, 44.23], [-0.41, 5.58, 43.49], [0.34, 3.32, 42.84], [-1.74, 2.09, 42.24], [3.61, 4.83, 41.46], [1.72, 3.6, 41.01], [-2.95, 3.12, 40.34], [0.03, 6.79, 39.77], [0.67, 4.64, 39.25], [-1.27, 3.27, 38.52], [-0.89, 7.7, 37.87], [2.15, 4.8, 37.27], [-7.85, 12.56, 36.49], [0.49, 7.99, 36.04], [0.94, 5.83, 35.37], [-0.84, 4.48, 34.8], [-0.56, 9.03, 34.28], [2.61, 5.99, 33.54], [3.37, 3.72, 32.89], [-3.83, 4.17, 32.29], [1.5, 6.91, 31.52], [-0.4, 5.68, 31.02], [0.15, 3.54, 30.35], [-1.71, 2.29, 29.85], [-1.56, 6.73, 29.3], [1.94, 3.59, 28.54], [-2.58, 2.88, 27.81], [0.05, 6.79, 27.43], [0.18, 4.32, 26.87], [-6.98, 10.99, 49.99], [-0.57, 0.84, 50.63], [-7.63, 8.38, 49.35], [-2.81, 11.05, 49.16], [0.72, 1.18, 48.58], [-9.05, 9.0, 47.76], [-6.37, 12.73, 47.21], [-0.26, 2.1, 46.45], [-7.63, 9.26, 45.97], [-7.2, 7.1, 45.32], [1.26, 2.4, 44.75], [-8.7, 10.3, 44.23], [-5.89, 13.94, 43.49], [-5.14, 11.68, 42.84], [-7.22, 10.45, 42.24], [-6.62, 8.18, 41.46], [-3.77, 11.97, 41.01], [-8.43, 11.48, 40.34], [-10.21, 10.13, 39.77], [-4.82, 13.01, 39.25], [-6.76, 11.64, 38.52], [-0.52, 1.01, 37.87], [-8.09, 8.15, 37.27], [-2.74, 10.89, 36.49], [0.85, 1.3, 36.04], [-9.3, 9.18, 35.37], [-6.32, 12.85, 34.8], [-0.2, 2.34, 34.28], [-7.62, 9.33, 33.54], [-6.87, 7.07, 32.89], [1.28, 2.5, 32.29], [-8.74, 10.25, 31.54], [-5.85, 13.98, 31.07], [-5.37, 11.87, 30.34], [-7.18, 10.53, 29.89], [3.68, 5.12, 29.41], [-3.83, 11.94, 28.32], [-7.86, 11.43, 27.92], [-10.0, 10.37, 27.64], [-5.24, 13.2, 26.4]], "largest_force_eV_per_A": 0.039}, "notes_on_the_results": {"warnings": ["The joined cell has rearranged, moving an atom of O in SiO₂ by 2.3 Å, and another search could end elsewhere.", "Alone, the slab of SiO₂ has rearranged, moving an atom of O by 2.7 Å. Its bare levels are that slab's, and the work is measured against it.", "The comparison with measurements had each search's own bare slabs and joined cell, so it doesn't test a work that is found this way."]}, "run_times": ["structure search with the learned potential PET-MAD and D3 (252 atoms): 806 s on 16 vCPUs (AMD EPYC).", "r²SCAN+rVV10 potentials and edges of a bulk crystal in our DFT code, 2 runs (6 to 8 atoms): 5 to 6 s each on 16 vCPUs (AMD EPYC).", "HSE06 band edges of a bulk crystal in our DFT code, 2 runs (6 to 8 atoms): 8 to 9 s each on 16 vCPUs (AMD EPYC).", "r²SCAN+rVV10 relaxation of a slab in our DFT code, 5 runs (120 to 252 atoms): 52 to 1,633 s each on 16 vCPUs (AMD EPYC, Intel Xeon).", "r²SCAN+rVV10 single point of a slab in our DFT code, 5 runs (120 to 252 atoms): 81 to 417 s each on 16 vCPUs (AMD EPYC).", "r²SCAN+rVV10 single point of the table's slab in our DFT code (132 atoms): 68 s on 16 vCPUs (Intel Xeon).", "r²SCAN+rVV10 single point of a slab in our DFT code, 2 runs (252 atoms): 231 to 368 s each on 32 vCPUs (AMD EPYC, Intel Xeon).", "r²SCAN+rVV10 single point of a slab in our DFT code (132 atoms): 98 s on 8 vCPUs (Intel Xeon).", "r²SCAN+rVV10 single point of a slab in our DFT code (120 atoms): 99 s on 16 vCPUs (Intel Xeon).", "potentials and band edges of a bulk crystal in our DFT code, in r²SCAN+rVV10, 2 runs (6 to 8 atoms): 7 to 9 s each on 16 vCPUs (AMD EPYC).", "search of a film's placings with the learned potential PET-MAD and D3 (252 atoms): 124 s on 16 vCPUs (AMD EPYC).", "r²SCAN+rVV10 relaxation of a slab in our DFT code (252 atoms): 250 s on 32 vCPUs (AMD EPYC).", "HSE06 band edges of SiO₂, at listed points and over the zone, in our DFT code (6 atoms): 9 s on 16 vCPUs (AMD EPYC).", "HSE06 band edges of CuInS₂, at listed points and over the zone, in our DFT code (8 atoms): 14 s on 16 vCPUs (Intel Xeon)."]}